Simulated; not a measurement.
{"material": "Pm-3m SrTiO₃(110) on R3m RbIO₃(11-20)", "family": "junctions of semiconductors and insulators", "design": {"substrate": "RbIO3", "film": "SrTiO3", "fit": 1}, "method": "One abrupt interface between two stoichiometric slabs in vacuum, at 0 K, with the film strained to the substrate. Indices are on the axes of each space group's standard setting. Each crystal was relaxed beforehand in r²SCAN+rVV10 in VASP. The learned potential PET-MAD ranked its faces and endings, and with D3 chose the arrangement, and but for magnetic metals and some other magnets set the film's thinning and inner displacements and each slab's far face, which DFT holds as they are. r²SCAN+rVV10 in our DFT code (PAW, 480 eV, dipole correction) relaxed up to 6 Å on each side of the interface, and the same atoms of each slab alone, for up to three pairs of endings. The values are those of the pair with the highest work of separation less the cost of its two cuts, which is the potential's less what the bare slabs gain in DFT. Band edges are those of the unstrained bulk crystals in HSE06, plus any spin–orbit shift from r²SCAN in VASP, lined up by the atoms' potentials in each slab's middle, and followed to the interface along any field there.", "check_against_measurements": {"summary": "The valence offsets were compared with published measurements on 103 pairs, whatever face was measured, and the conduction offsets on 40, many of them derived from measured gaps. They were 0.91 and 0.93 eV off (root mean square). Half of the valence offsets were within 0.38 eV, but 19 missed by over 1 eV, and the worst by 3.9 eV. Sorted afterwards, those with a face that is said to be made neutral by a partly filled plane, or with a warning of a field, did no better than predicting no change, and those with a gap of over 6 eV were about 1.2 eV off. The work and the dipole are unchecked. About a fifth of the library was added after this comparison: most of its magnets, ordered alloys and semimetals, every crystal of over 24 atoms, and those with Pr, Nd or a noble gas.", "properties": {"valence offset": {"bar": "missed, with a mean error in a change of 0.92 eV, against a bar of 0.35 and 1.76 for predicting no change", "least_change_taken_as_resolved": "0.95 eV"}, "conduction offset": {"bar": "missed, with a mean error in a change of 0.70 eV, against a bar of 0.35 and 1.42 for predicting no change", "least_change_taken_as_resolved": "0.95 eV"}}}, "warnings": ["Nothing tests how far the two crystals would react in time, or whether this interface could be grown. Other faces, endings or oxygen contents can give very different values."], "caution": "Some of these results are doubtful; see the notes after them.", "substrate": {"formula": "RbIO3", "space_group": "R3m", "lattice_lengths_A": [6.315, 6.315, 7.751], "face": "(11-20)", "cells_in_the_ending": 1, "outer_planes_before_relaxing": "O, RbIO at 1.4 Å, O at 2.8 Å", "on_the_relaxed_bare_face": "each element's outermost atom lies at a depth of 0.0 Å for O, 1.1 Å for I and 1.2 Å for Rb", "hse06_gap_eV": 3.59, "r2scan_rvv10_gap_without_spin_orbit_coupling_eV": 3.05, "spin_orbit_coupling_included": true, "bare_ionisation_energy_eV": 6.67, "bare_electron_affinity_eV": 3.09}, "film": {"formula": "SrTiO3", "space_group": "Pm-3m", "lattice_lengths_A": [3.902, 3.902, 3.902], "face": "(110)", "cells_in_the_ending": 1, "outer_planes_before_relaxing": "O, SrTiO at 1.4 Å, O₂ at 2.8 Å (the cut goes through a plane of O₂, and leaves it partly filled, with O)", "on_the_relaxed_bare_face": "each element's outermost atom lies at a depth of 0.0 Å for O, 1.0 Å for Ti and 1.1 Å for Sr", "note": "The lattice lengths are the unstrained crystal's, and the bare levels the strained film's.", "hse06_gap_eV": 3.34, "r2scan_rvv10_gap_without_spin_orbit_coupling_eV": 2.27, "spin_orbit_coupling_included": true, "bare_ionisation_energy_eV": 7.23, "bare_electron_affinity_eV": 3.89}, "fit": "4 cells of SrTiO₃(110) on 3 of RbIO₃(11-20), with [001] along [0001], in 84.8 Å² and 230 atoms; the film is strained by −0.7% and −0.9% in the plane and +0.6% along its normal", "values": {"valence_offset_eV": -0.06, "conduction_offset_eV": -0.31, "work_of_separation_J_per_m2": 0.71, "shortest_distance_across_A": 2.1, "interface_dipole_eV": 0.49, "alignment": "between types I and II, as the two valence edges are nearly level"}, "standard_errors": {}, "definitions": {"valence_offset_eV": "The film's valence edge less the substrate's.", "conduction_offset_eV": "The film's conduction edge less the substrate's.", "work_of_separation_J_per_m2": "The energy to part the interface into two relaxed slabs, with the film still strained.", "shortest_distance_across_A": "The shortest distance between an atom of the substrate and one of the film.", "interface_dipole_eV": "How far joining raises the film's levels against the substrate's, from where a common vacuum level puts them."}, "search": ["the learned potential PET-MAD, with D3's dispersion, relaxed 32 placings, and has a work of separation of 0.81 J/m² for this one", "RbIO₃ ends, before relaxing and in one cell of its face, in O, RbIO at 1.4 Å, O at 2.8 Å", "SrTiO₃ ends, before relaxing and in one cell of its face, in O, SrTiO at 1.4 Å, O₂ at 2.8 Å (the cut goes through a plane of O₂, and leaves it partly filled, with O)"], "other_endings": [], "bonding": "shortest distance across 2.10 Å (Ti–O, the film's atom first); contacts within 1.17 times their covalent radii and 0.7 Å of both atoms' shortest: Ti–O 2.4 per nm² at 2.10–2.45 Å, Sr–O 2.4 per nm² at 2.49–2.65 Å, O–Rb 4.7 per nm² at 2.71–3.23 Å, Ti–Rb 1.2 per nm² at 3.77 Å", "structure": {"cell_A": [[4.482, 6.324, 0.0], [-8.924, 6.324, 0.0], [0.0, 0.0, 51.2]], "symbols": "O Rb I O O O Rb I O O O Rb I O O O Rb I O O O Rb I O O O Rb I O O O Rb I O O O Rb I O O O Rb I O O O Rb I O O O Rb I O O O Rb I O O O Rb I O O O Rb I O O O Rb I O O O Rb I O O O Rb I O O O Rb I O O O Sr Ti O O O Sr Ti O O O Sr Ti O O O Sr Ti O O O Sr Ti O O O Sr Ti O O O Sr Ti O O O Sr Ti O O O Sr Ti O O O Sr Ti O O O Sr Ti O O O Sr Ti O O O Sr Ti O O O Sr Ti O O O Sr Ti O O O Sr Ti O O O Sr Ti O O O Sr Ti O O O Sr Ti O O O Sr Ti O O O Sr Ti O O O Sr Ti O O O Sr Ti O O O Sr Ti O O O Sr Ti O O O Sr Ti O O O Sr Ti O O O Sr Ti O O", "substrate_atoms": 90, "positions_from_the_learned_potential_A": [[-2.18, 8.06, 6.55], [-4.42, 9.55, 7.76], [-2.13, 6.6, 7.61], [-4.8, 6.24, 7.67], [-2.36, 7.41, 9.23], [-2.29, 10.67, 9.4], [-4.49, 6.26, 10.84], [-2.16, 9.54, 10.83], [-0.34, 9.31, 10.83], [-2.31, 10.73, 12.22], [-2.31, 7.57, 12.62], [-4.45, 9.49, 13.99], [-2.17, 6.4, 13.99], [-4.83, 6.19, 13.99], [-2.31, 7.57, 15.37], [-2.31, 10.73, 15.77], [-4.45, 6.32, 17.15], [-2.16, 9.56, 17.15], [-0.36, 9.35, 17.15], [-2.31, 10.73, 18.53], [-2.31, 7.57, 18.93], [-4.43, 9.47, 20.31], [-2.14, 6.42, 20.33], [-4.8, 6.12, 20.3], [-2.22, 7.65, 21.69], [-2.59, 10.72, 22.31], [-4.38, 6.55, 23.33], [-1.98, 9.76, 23.72], [-4.7, 3.67, 23.34], [-2.27, 10.95, 25.13], [-6.65, 8.06, 6.55], [0.04, 3.22, 7.76], [-6.6, 6.6, 7.61], [4.14, 6.24, 7.67], [-6.83, 7.41, 9.23], [2.16, 4.35, 9.4], [-4.47, 12.59, 10.84], [-6.63, 9.54, 10.83], [-4.8, 9.31, 10.83], [2.15, 4.41, 12.22], [-6.78, 7.57, 12.62], [0.01, 3.16, 13.99], [-6.63, 6.4, 13.99], [4.11, 6.19, 13.99], [-6.78, 7.57, 15.37], [2.15, 4.41, 15.77], [0.0, 0.0, 17.15], [2.3, 3.24, 17.15], [-4.82, 9.35, 17.15], [2.15, 4.41, 18.53], [-6.78, 7.57, 18.93], [0.07, 3.1, 20.21], [-6.62, 6.38, 20.31], [4.11, 6.3, 20.39], [-6.69, 7.51, 21.74], [2.33, 4.21, 21.82], [-4.46, 12.53, 23.29], [2.28, 3.37, 23.47], [-4.85, 9.4, 23.7], [1.99, 4.94, 24.37], [-2.19, 1.74, 6.55], [-4.43, 3.22, 7.76], [2.34, 6.6, 7.61], [-0.33, 6.24, 7.67], [2.11, 7.41, 9.23], [-2.3, 4.35, 9.4], [-0.02, 6.26, 10.84], [-2.17, 3.22, 10.83], [-0.35, 2.99, 10.83], [-2.32, 4.41, 12.22], [2.16, 7.57, 12.62], [-4.46, 3.16, 13.99], [2.3, 6.4, 13.99], [-0.36, 6.19, 13.99], [2.16, 7.57, 15.37], [-2.32, 4.41, 15.77], [0.01, 6.32, 17.15], [-2.17, 3.24, 17.15], [-0.37, 3.03, 17.15], [-2.32, 4.41, 18.53], [2.16, 7.57, 18.93], [0.01, 9.46, 20.29], [2.28, 6.42, 20.35], [-0.34, 6.13, 20.29], [1.96, 7.6, 21.71], [-2.05, 4.84, 22.79], [-0.02, 6.7, 23.59], [-1.81, 3.36, 23.8], [-0.37, 2.63, 23.0], [-0.78, 4.01, 25.22], [3.89, 5.85, 44.65], [-2.62, 8.09, 43.55], [-3.89, 11.37, 43.62], [-4.66, 9.53, 43.76], [-2.43, 10.33, 42.3], [-4.65, 11.9, 42.07], [-4.81, 9.64, 40.78], [-1.49, 9.66, 40.82], [-2.55, 8.04, 40.81], [-4.79, 12.0, 39.42], [-2.56, 10.42, 39.42], [-2.56, 8.04, 38.04], [-3.67, 11.21, 38.04], [-4.79, 9.63, 38.04], [-2.56, 10.42, 36.65], [-4.79, 12.0, 36.65], [-4.79, 9.63, 35.26], [-1.44, 9.63, 35.26], [-2.56, 8.04, 35.26], [-4.79, 12.0, 33.87], [-2.56, 10.42, 33.87], [-2.56, 8.04, 32.48], [-3.67, 11.21, 32.48], [-4.79, 9.63, 32.48], [-2.55, 10.45, 31.07], [-4.8, 12.02, 31.17], [-4.78, 9.64, 29.77], [-1.48, 9.65, 29.74], [-2.57, 8.04, 29.78], [-4.64, 11.82, 28.5], [-2.38, 10.29, 28.25], [-2.58, 8.08, 27.09], [-3.77, 11.35, 26.89], [-4.62, 9.54, 26.85], [4.03, 5.96, 25.96], [-0.58, 9.02, 44.65], [1.84, 4.93, 43.55], [0.57, 8.2, 43.62], [-0.2, 6.37, 43.76], [2.03, 7.17, 42.3], [-0.19, 8.74, 42.07], [-0.35, 6.48, 40.78], [2.97, 6.5, 40.82], [1.91, 4.87, 40.81], [-0.32, 8.84, 39.42], [1.91, 7.25, 39.42], [1.9, 4.88, 38.04], [0.79, 8.04, 38.04], [-0.33, 6.46, 38.04], [1.91, 7.25, 36.65], [-0.32, 8.84, 36.65], [-0.33, 6.46, 35.26], [3.02, 6.46, 35.26], [1.9, 4.88, 35.26], [-0.32, 8.84, 33.87], [1.91, 7.25, 33.87], [1.9, 4.88, 32.48], [0.79, 8.04, 32.48], [-0.33, 6.46, 32.48], [1.9, 7.3, 31.03], [-0.34, 8.85, 31.18], [-0.33, 6.42, 29.77], [3.02, 6.46, 29.66], [1.91, 4.89, 29.78], [-0.25, 8.62, 28.51], [2.07, 7.1, 28.13], [1.91, 4.86, 26.84], [0.62, 8.12, 27.03], [-0.18, 6.31, 26.79], [-0.51, 8.77, 25.81], [1.64, 2.69, 44.65], [-4.86, 4.93, 43.55], [-6.13, 8.2, 43.62], [-6.9, 6.37, 43.76], [-4.67, 7.17, 42.3], [-6.89, 8.74, 42.07], [-7.05, 6.48, 40.78], [-3.73, 6.5, 40.82], [-4.79, 4.87, 40.81], [-7.03, 8.84, 39.42], [-4.8, 7.25, 39.42], [-4.8, 4.88, 38.04], [-5.91, 8.04, 38.04], [-7.03, 6.46, 38.04], [-4.8, 7.25, 36.65], [-7.03, 8.84, 36.65], [-7.03, 6.46, 35.26], [-3.68, 6.46, 35.26], [-4.8, 4.88, 35.26], [-7.03, 8.84, 33.87], [-4.8, 7.25, 33.87], [-4.8, 4.88, 32.48], [-5.91, 8.04, 32.48], [-7.03, 6.46, 32.48], [-4.82, 7.22, 31.06], [-7.03, 8.83, 31.15], [-7.05, 6.47, 29.74], [-3.69, 6.46, 29.7], [-4.72, 4.82, 29.68], [-6.85, 8.84, 28.46], [-4.62, 7.15, 28.19], [-4.86, 4.84, 26.95], [-6.0, 8.16, 27.03], [-6.89, 6.42, 27.09], [-7.07, 8.78, 25.75], [-2.82, 5.85, 44.65], [-0.4, 1.77, 43.55], [-1.67, 5.04, 43.62], [-2.44, 3.21, 43.76], [-0.21, 4.0, 42.3], [-2.43, 5.58, 42.07], [-2.59, 3.32, 40.78], [0.73, 3.34, 40.82], [-0.33, 1.71, 40.81], [-2.57, 5.67, 39.42], [-0.33, 4.09, 39.42], [-0.34, 1.72, 38.04], [-1.45, 4.88, 38.04], [-2.57, 3.3, 38.04], [-0.33, 4.09, 36.65], [-2.57, 5.67, 36.65], [-2.57, 3.3, 35.26], [0.78, 3.3, 35.26], [-0.34, 1.72, 35.26], [-2.57, 5.67, 33.87], [-0.33, 4.09, 33.87], [-0.34, 1.72, 32.48], [-1.45, 4.88, 32.48], [-2.57, 3.3, 32.48], [-0.36, 4.07, 31.07], [-2.57, 5.67, 31.15], [-2.56, 3.32, 29.72], [0.74, 3.35, 29.71], [-0.28, 1.69, 29.66], [-2.38, 5.64, 28.45], [-0.2, 4.01, 28.25], [-0.32, 1.84, 26.99], [-1.62, 5.04, 26.83], [-2.6, 3.23, 26.99], [-2.83, 5.87, 25.83]], "relaxed_positions_A": [[-2.18, 8.06, 6.55], [-4.42, 9.55, 7.76], [-2.13, 6.6, 7.61], [-4.8, 6.24, 7.67], [-2.36, 7.41, 9.23], [-2.29, 10.67, 9.4], [-4.49, 6.26, 10.84], [-2.16, 9.54, 10.83], [-0.34, 9.31, 10.83], [-2.31, 10.73, 12.22], [-2.31, 7.57, 12.62], [-4.45, 9.49, 13.99], [-2.17, 6.4, 13.99], [-4.83, 6.19, 13.99], [-2.31, 7.57, 15.37], [-2.31, 10.73, 15.77], [-4.45, 6.32, 17.15], [-2.16, 9.56, 17.15], [-0.36, 9.35, 17.15], [-2.31, 10.73, 18.53], [-2.31, 7.57, 18.93], [-4.43, 9.51, 20.34], [-2.14, 6.45, 20.34], [-4.81, 6.14, 20.28], [-2.22, 7.67, 21.69], [-2.5, 10.74, 22.3], [-4.38, 6.54, 23.34], [-1.93, 9.77, 23.7], [-4.66, 3.63, 23.3], [-2.21, 10.99, 25.06], [-6.65, 8.06, 6.55], [0.04, 3.22, 7.76], [-6.6, 6.6, 7.61], [4.14, 6.24, 7.67], [-6.83, 7.41, 9.23], [2.16, 4.35, 9.4], [-4.47, 12.59, 10.84], [-6.63, 9.54, 10.83], [-4.8, 9.31, 10.83], [2.15, 4.41, 12.22], [-6.78, 7.57, 12.62], [0.01, 3.16, 13.99], [-6.63, 6.4, 13.99], [4.11, 6.19, 13.99], [-6.78, 7.57, 15.37], [2.15, 4.41, 15.77], [0.0, 0.0, 17.15], [2.3, 3.24, 17.15], [-4.82, 9.35, 17.15], [2.15, 4.41, 18.53], [-6.78, 7.57, 18.93], [0.07, 3.12, 20.23], [-6.62, 6.4, 20.31], [4.1, 6.3, 20.37], [-6.69, 7.53, 21.71], [2.3, 4.23, 21.83], [-4.43, 12.52, 23.28], [2.28, 3.39, 23.46], [-4.85, 9.43, 23.63], [2.02, 4.95, 24.36], [-2.19, 1.74, 6.55], [-4.43, 3.22, 7.76], [2.34, 6.6, 7.61], [-0.33, 6.24, 7.67], [2.11, 7.41, 9.23], [-2.3, 4.35, 9.4], [-0.02, 6.26, 10.84], [-2.17, 3.22, 10.83], [-0.35, 2.99, 10.83], [-2.32, 4.41, 12.22], [2.16, 7.57, 12.62], [-4.46, 3.16, 13.99], [2.3, 6.4, 13.99], [-0.36, 6.19, 13.99], [2.16, 7.57, 15.37], [-2.32, 4.41, 15.77], [0.01, 6.32, 17.15], [-2.17, 3.24, 17.15], [-0.37, 3.03, 17.15], [-2.32, 4.41, 18.53], [2.16, 7.57, 18.93], [0.03, 9.48, 20.3], [2.28, 6.43, 20.34], [-0.35, 6.17, 20.28], [1.98, 7.61, 21.69], [-2.01, 4.85, 22.78], [-0.0, 6.71, 23.58], [-1.78, 3.4, 23.82], [-0.39, 2.64, 23.0], [-0.73, 4.05, 25.2], [3.88, 5.87, 44.65], [-2.63, 8.11, 43.55], [-3.89, 11.38, 43.62], [-4.66, 9.55, 43.76], [-2.44, 10.35, 42.3], [-4.66, 11.92, 42.07], [-4.82, 9.66, 40.78], [-1.49, 9.68, 40.82], [-2.55, 8.05, 40.81], [-4.79, 12.01, 39.42], [-2.56, 10.43, 39.42], [-2.57, 8.06, 38.04], [-3.68, 11.22, 38.04], [-4.8, 9.64, 38.04], [-2.56, 10.43, 36.65], [-4.79, 12.01, 36.65], [-4.8, 9.64, 35.26], [-1.45, 9.64, 35.26], [-2.57, 8.06, 35.26], [-4.79, 12.01, 33.87], [-2.56, 10.43, 33.87], [-2.57, 8.06, 32.48], [-3.68, 11.22, 32.48], [-4.8, 9.64, 32.48], [-2.56, 10.47, 31.06], [-4.81, 12.03, 31.15], [-4.78, 9.66, 29.77], [-1.48, 9.66, 29.74], [-2.56, 8.05, 29.76], [-4.64, 11.83, 28.5], [-2.39, 10.31, 28.24], [-2.58, 8.08, 27.09], [-3.77, 11.36, 26.9], [-4.6, 9.55, 26.82], [4.03, 5.97, 25.95], [-0.58, 9.03, 44.65], [1.83, 4.95, 43.55], [0.57, 8.22, 43.62], [-0.2, 6.39, 43.76], [2.02, 7.18, 42.3], [-0.2, 8.76, 42.07], [-0.36, 6.5, 40.78], [2.97, 6.52, 40.82], [1.91, 4.89, 40.81], [-0.33, 8.85, 39.42], [1.9, 7.27, 39.42], [1.9, 4.9, 38.04], [0.79, 8.06, 38.04], [-0.34, 6.48, 38.04], [1.9, 7.27, 36.65], [-0.33, 8.85, 36.65], [-0.34, 6.48, 35.26], [3.02, 6.48, 35.26], [1.9, 4.9, 35.26], [-0.33, 8.85, 33.87], [1.9, 7.27, 33.87], [1.9, 4.9, 32.48], [0.79, 8.06, 32.48], [-0.34, 6.48, 32.48], [1.9, 7.32, 31.02], [-0.35, 8.87, 31.16], [-0.33, 6.44, 29.76], [3.01, 6.48, 29.67], [1.9, 4.91, 29.77], [-0.24, 8.66, 28.49], [2.06, 7.13, 28.13], [1.91, 4.87, 26.84], [0.62, 8.13, 27.01], [-0.18, 6.33, 26.79], [-0.53, 8.79, 25.79], [1.64, 2.71, 44.65], [-4.87, 4.95, 43.55], [-6.14, 8.22, 43.62], [-6.91, 6.39, 43.76], [-4.68, 7.18, 42.3], [-6.9, 8.76, 42.07], [-7.06, 6.5, 40.78], [-3.73, 6.52, 40.82], [-4.79, 4.89, 40.81], [-7.03, 8.85, 39.42], [-4.8, 7.27, 39.42], [-4.81, 4.9, 38.04], [-5.92, 8.06, 38.04], [-7.04, 6.48, 38.04], [-4.8, 7.27, 36.65], [-7.03, 8.85, 36.65], [-7.04, 6.48, 35.26], [-3.69, 6.48, 35.26], [-4.81, 4.9, 35.26], [-7.03, 8.85, 33.87], [-4.8, 7.27, 33.87], [-4.81, 4.9, 32.48], [-5.92, 8.06, 32.48], [-7.04, 6.48, 32.48], [-4.82, 7.25, 31.05], [-7.04, 8.85, 31.13], [-7.04, 6.49, 29.73], [-3.69, 6.48, 29.7], [-4.74, 4.85, 29.68], [-6.85, 8.87, 28.44], [-4.63, 7.18, 28.2], [-4.86, 4.86, 26.96], [-5.99, 8.17, 27.02], [-6.89, 6.43, 27.08], [-7.06, 8.79, 25.73], [-2.82, 5.87, 44.65], [-0.41, 1.79, 43.55], [-1.67, 5.06, 43.62], [-2.44, 3.23, 43.76], [-0.22, 4.02, 42.3], [-2.44, 5.6, 42.07], [-2.6, 3.34, 40.78], [0.73, 3.36, 40.82], [-0.33, 1.73, 40.81], [-2.57, 5.69, 39.42], [-0.34, 4.11, 39.42], [-0.35, 1.74, 38.04], [-1.46, 4.9, 38.04], [-2.58, 3.32, 38.04], [-0.34, 4.11, 36.65], [-2.57, 5.69, 36.65], [-2.58, 3.32, 35.26], [0.78, 3.32, 35.26], [-0.35, 1.74, 35.26], [-2.57, 5.69, 33.87], [-0.34, 4.11, 33.87], [-0.35, 1.74, 32.48], [-1.46, 4.9, 32.48], [-2.58, 3.32, 32.48], [-0.37, 4.09, 31.07], [-2.57, 5.69, 31.14], [-2.56, 3.33, 29.72], [0.74, 3.37, 29.71], [-0.29, 1.7, 29.65], [-2.4, 5.64, 28.43], [-0.21, 4.03, 28.24], [-0.31, 1.85, 26.99], [-1.62, 5.05, 26.83], [-2.59, 3.24, 26.93], [-2.83, 5.88, 25.81]], "largest_force_eV_per_A": 0.04}, "notes_on_the_results": {"warnings": ["SrTiO₃'s bare levels, and so the dipole, are those of its partly filled plane, and may be far from a real surface's. So may the line-up, where the crystals hardly bond.", "The joined cell has rearranged, moving an atom of O in RbIO₃ by 1.7 Å, and another search could end elsewhere."]}, "run_times": ["structure search with the learned potential PET-MAD and D3 (230 atoms): 809 s on 16 vCPUs (AMD EPYC).", "r²SCAN+rVV10 potentials and edges of a bulk crystal in our DFT code, 2 runs (5 atoms): 4 to 5 s each on 16 vCPUs (AMD EPYC).", "HSE06 band edges of a bulk crystal in our DFT code, 2 runs (5 atoms): 5 to 7 s each on 16 vCPUs (AMD EPYC, Intel Xeon).", "r²SCAN+rVV10 relaxation of a slab in our DFT code, 3 runs (90 to 230 atoms): 100 to 1,504 s each on 16 vCPUs (AMD EPYC, Intel Xeon).", "r²SCAN+rVV10 single point of a slab in our DFT code, 3 runs (90 to 230 atoms): 66 to 272 s each on 16 vCPUs (AMD EPYC, Intel Xeon)."]}